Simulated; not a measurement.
{"material": "P6₃mc AlN(11-20) on F-43m AlP(110)", "family": "junctions of semiconductors and insulators", "design": {"substrate": "AlP", "film": "AlN", "fit": 1}, "method": "One abrupt interface between two stoichiometric slabs in vacuum, at 0 K, with the film strained to the substrate. Indices are on the axes of each space group's standard setting. Each crystal was relaxed beforehand in r²SCAN+rVV10 in VASP. The learned potential PET-MAD ranked its faces and endings, and with D3 chose the arrangement, and but for magnetic metals and some other magnets set the film's thinning and inner displacements and each slab's far face, which DFT holds as they are. r²SCAN+rVV10 in our DFT code (PAW, 480 eV, dipole correction) relaxed up to 6 Å on each side of the interface, and the same atoms of each slab alone, for up to three pairs of endings. The values are those of the pair with the highest work of separation less the cost of its two cuts, which is the potential's less what the bare slabs gain in DFT. Band edges are those of the unstrained bulk crystals in HSE06, plus any spin–orbit shift from r²SCAN in VASP, lined up by the atoms' potentials in each slab's middle, and followed to the interface along any field there.", "check_against_measurements": {"summary": "The valence offsets were compared with published measurements on 103 pairs, whatever face was measured, and the conduction offsets on 40, many of them derived from measured gaps. They were 0.91 and 0.93 eV off (root mean square). Half of the valence offsets were within 0.38 eV, but 19 missed by over 1 eV, and the worst by 3.9 eV. Sorted afterwards, those with a face that is said to be made neutral by a partly filled plane, or with a warning of a field, did no better than predicting no change, and those with a gap of over 6 eV were about 1.2 eV off. The work and the dipole are unchecked. About a fifth of the library was added after this comparison: most of its magnets, ordered alloys and semimetals, every crystal of over 24 atoms, and those with Pr, Nd or a noble gas.", "properties": {"valence offset": {"bar": "missed, with a mean error in a change of 0.92 eV, against a bar of 0.35 and 1.76 for predicting no change", "least_change_taken_as_resolved": "0.95 eV"}, "conduction offset": {"bar": "missed, with a mean error in a change of 0.70 eV, against a bar of 0.35 and 1.42 for predicting no change", "least_change_taken_as_resolved": "0.95 eV"}}}, "known_limit": "Our DFT code often warns that a k-mesh, which is shifted off Γ, lacks the crystal's symmetry. For 107 bulk crystals with that warning, the HSE06 gaps were within 0.1 eV of VASP's. Its effect on the slabs is untested.", "warnings": ["Nothing tests how far the two crystals would react in time, or whether this interface could be grown. Other faces, endings or oxygen contents can give very different values."], "caution": "Some of these results are doubtful; see the notes after them.", "substrate": {"formula": "AlP", "space_group": "F-43m", "lattice_lengths_A": [5.464, 5.464, 5.464], "face": "(110)", "cells_in_the_ending": 1, "outer_planes_before_relaxing": "AlP, AlP at 1.9 Å", "on_the_relaxed_bare_face": "each element's outermost atom lies at a depth of 0.0 Å for P and 0.6 Å for Al", "hse06_gap_eV": 2.27, "r2scan_rvv10_gap_without_spin_orbit_coupling_eV": 1.86, "spin_orbit_coupling_included": false, "bare_ionisation_energy_eV": 6.29, "bare_electron_affinity_eV": 4.03}, "film": {"formula": "AlN", "space_group": "P6_3mc", "lattice_lengths_A": [3.102, 3.102, 4.972], "face": "(11-20)", "cells_in_the_ending": 1, "outer_planes_before_relaxing": "Al₂N₂, Al₂N₂ at 1.6 Å", "on_the_relaxed_bare_face": "each element's outermost atom lies at a depth of 0.0 Å for N and 0.2 Å for Al", "note": "The lattice lengths are the unstrained crystal's, and the bare levels the strained film's.", "hse06_gap_eV": 5.64, "r2scan_rvv10_gap_without_spin_orbit_coupling_eV": 4.88, "spin_orbit_coupling_included": false, "bare_ionisation_energy_eV": 7.0, "bare_electron_affinity_eV": 1.35}, "fit": "3 cells of AlN(11-20) on 4 of AlP(110), with [1-100] along [001], in 84.4 Å² and 224 atoms; the film is strained by +3.6% and +1.7% in the plane and −1.1% along its normal", "values": {"valence_offset_eV": -1.73, "conduction_offset_eV": 1.65, "work_of_separation_J_per_m2": 1.43, "shortest_distance_across_A": 1.85, "interface_dipole_eV": -1.02, "alignment": "straddling (type I), with the lower conduction edge in AlP and the higher valence edge in AlP"}, "standard_errors": {}, "definitions": {"valence_offset_eV": "The film's valence edge less the substrate's.", "conduction_offset_eV": "The film's conduction edge less the substrate's.", "work_of_separation_J_per_m2": "The energy to part the interface into two relaxed slabs, with the film still strained.", "shortest_distance_across_A": "The shortest distance between an atom of the substrate and one of the film.", "interface_dipole_eV": "How far joining raises the film's levels against the substrate's, from where a common vacuum level puts them."}, "search": ["the learned potential PET-MAD, with D3's dispersion, relaxed 32 placings, and has a work of separation of 1.57 J/m² for this one", "AlP ends, before relaxing and in one cell of its face, in AlP, AlP at 1.9 Å", "AlN ends, before relaxing and in one cell of its face, in Al₂N₂, Al₂N₂ at 1.6 Å"], "other_endings": [], "bonding": "shortest distance across 1.85 Å (N–P, the film's atom first); contacts within 1.17 times their covalent radii and 0.7 Å of both atoms' shortest: N–P 1.2 per nm² at 1.85 Å, N–Al 4.7 per nm² at 1.89–1.97 Å, Al–P 3.6 per nm² at 2.33–2.45 Å, Al–Al 1.2 per nm² at 2.60 Å", "structure": {"cell_A": [[0.0, 5.464, 0.0], [-15.453, 0.0, 0.0], [0.0, 0.0, 50.4]], "symbols": "Al P Al P Al P Al P Al P Al P Al P Al P Al P Al P Al P Al P Al P Al P Al P Al P Al P Al P Al P Al P Al P Al P Al P Al P Al P Al P Al P Al P Al P Al P Al P Al P Al P Al P Al P Al P Al P Al P Al P Al P Al Al N N Al Al N N Al Al N N Al Al N N Al Al N N Al Al N N Al Al N N Al Al N N Al Al N N Al Al N N Al Al N N Al Al N N Al Al N N Al Al N N Al Al N N Al Al N N Al Al N N Al Al N N Al Al N N Al Al N N Al Al N N Al Al N N Al Al N N Al Al N N Al Al N N Al Al N N Al Al N N Al Al N N Al Al N N Al Al N N Al Al N N Al Al N N Al Al N N Al Al N N Al Al N N Al Al N N", "substrate_atoms": 80, "positions_from_the_learned_potential_A": [[-9.66, 2.33, 7.82], [-11.6, 1.22, 7.22], [-11.59, 0.0, 9.24], [-9.66, 4.1, 9.33], [-9.66, 2.72, 11.27], [-11.59, 1.34, 11.23], [-11.59, 0.0, 13.18], [-9.66, 4.1, 13.18], [-9.66, 2.73, 15.11], [-11.59, 1.37, 15.11], [-11.59, 0.0, 17.04], [-9.66, 4.1, 17.04], [-9.66, 2.73, 18.97], [-11.59, 1.37, 18.97], [-11.53, 5.46, 20.9], [-9.65, 4.06, 20.95], [-9.69, 2.78, 22.96], [-11.59, 1.27, 22.89], [-13.24, 0.51, 24.49], [-9.46, 4.07, 24.88], [-5.8, 2.33, 7.82], [-7.73, 1.22, 7.22], [-7.73, 0.0, 9.24], [-5.8, 4.1, 9.33], [-5.79, 2.72, 11.27], [-7.73, 1.34, 11.23], [-7.73, 0.0, 13.18], [-5.8, 4.1, 13.18], [-5.8, 2.73, 15.11], [-7.73, 1.37, 15.11], [-7.73, 0.0, 17.04], [-5.8, 4.1, 17.04], [-5.8, 2.73, 18.97], [-7.73, 1.37, 18.97], [-7.75, 0.04, 20.92], [-5.82, 4.12, 20.9], [-5.8, 2.84, 22.85], [-7.69, 1.46, 22.86], [-7.76, 0.09, 24.76], [-5.69, 4.15, 24.94], [-1.94, 2.33, 7.82], [-3.87, 1.22, 7.22], [-3.86, 0.0, 9.24], [-1.93, 4.1, 9.33], [-1.93, 2.72, 11.27], [-3.86, 1.34, 11.23], [-3.86, 0.0, 13.18], [-1.93, 4.1, 13.18], [-1.93, 2.73, 15.11], [-3.86, 1.37, 15.11], [-3.86, 0.0, 17.04], [-1.93, 4.1, 17.04], [-1.93, 2.73, 18.97], [-3.86, 1.37, 18.97], [-3.9, 5.43, 20.85], [-1.92, 4.1, 20.87], [-1.98, 2.59, 22.64], [-3.95, 1.35, 22.77], [-3.65, 0.1, 24.72], [-2.11, 3.98, 24.47], [-13.53, 2.33, 7.82], [-0.0, 1.22, 7.22], [-0.0, 0.0, 9.24], [-13.52, 4.1, 9.33], [-13.52, 2.72, 11.27], [-15.45, 1.34, 11.23], [0.0, 0.0, 13.18], [-13.52, 4.1, 13.18], [-13.52, 2.73, 15.11], [0.0, 1.37, 15.11], [0.0, 0.0, 17.04], [-13.52, 4.1, 17.04], [-13.52, 2.73, 18.97], [0.0, 1.37, 18.97], [-0.01, 0.02, 20.92], [-13.52, 4.19, 20.8], [-13.41, 2.67, 22.5], [-15.33, 1.32, 23.01], [-0.06, 3.12, 24.84], [-13.34, 3.72, 24.55], [-2.48, 5.22, 43.02], [-15.36, 3.77, 43.02], [-0.71, 5.37, 43.18], [-13.59, 3.62, 43.18], [-2.6, 2.66, 41.76], [-0.02, 0.87, 41.76], [-0.66, 2.66, 41.73], [-13.54, 0.87, 41.73], [-2.59, 5.4, 40.16], [-0.01, 3.59, 40.16], [-0.64, 5.4, 40.17], [-13.52, 3.59, 40.17], [-2.58, 2.67, 38.64], [-0.01, 0.86, 38.64], [-0.65, 2.66, 38.64], [-13.52, 0.86, 38.64], [-2.58, 5.4, 37.11], [-0.01, 3.59, 37.11], [-0.64, 5.39, 37.11], [-13.52, 3.59, 37.11], [-2.58, 2.67, 35.58], [-0.01, 0.85, 35.58], [-0.64, 2.66, 35.58], [-13.52, 0.86, 35.58], [-2.58, 5.4, 34.05], [-0.01, 3.59, 34.05], [-0.64, 5.39, 34.05], [-13.52, 3.59, 34.05], [-2.58, 2.67, 32.51], [-0.01, 0.85, 32.51], [-0.64, 2.66, 32.51], [-13.52, 0.86, 32.51], [-2.58, 5.41, 30.99], [-0.0, 3.58, 31.0], [-0.65, 5.38, 30.97], [-13.53, 3.58, 30.97], [-2.59, 2.69, 29.44], [-0.0, 0.84, 29.5], [-0.65, 2.64, 29.45], [-13.52, 0.84, 29.39], [-2.63, 5.43, 27.86], [-15.4, 3.54, 27.97], [-0.68, 5.31, 27.9], [-13.5, 3.58, 27.92], [-2.51, 2.67, 26.4], [-15.29, 0.87, 26.69], [-0.6, 2.48, 26.51], [-13.5, 0.87, 26.33], [-7.63, 5.22, 43.02], [-5.06, 3.77, 43.02], [-5.86, 5.37, 43.18], [-3.29, 3.62, 43.18], [-7.75, 2.66, 41.76], [-5.17, 0.87, 41.76], [-5.81, 2.66, 41.73], [-3.23, 0.87, 41.73], [-7.74, 5.4, 40.16], [-5.16, 3.59, 40.16], [-5.79, 5.4, 40.17], [-3.22, 3.59, 40.17], [-7.74, 2.67, 38.64], [-5.16, 0.86, 38.64], [-5.8, 2.66, 38.64], [-3.22, 0.86, 38.64], [-7.73, 5.4, 37.11], [-5.16, 3.59, 37.11], [-5.79, 5.39, 37.11], [-3.22, 3.59, 37.11], [-7.73, 2.67, 35.58], [-5.16, 0.85, 35.58], [-5.79, 2.66, 35.58], [-3.22, 0.86, 35.58], [-7.73, 5.4, 34.05], [-5.16, 3.59, 34.05], [-5.79, 5.39, 34.05], [-3.22, 3.59, 34.05], [-7.73, 2.67, 32.51], [-5.16, 0.85, 32.51], [-5.79, 2.66, 32.51], [-3.22, 0.86, 32.51], [-7.74, 5.41, 31.0], [-5.16, 3.61, 31.0], [-5.79, 5.41, 30.96], [-3.22, 3.6, 30.95], [-7.73, 2.69, 29.47], [-5.14, 0.92, 29.5], [-5.78, 2.71, 29.4], [-3.21, 0.88, 29.41], [-7.74, 5.44, 27.97], [-5.18, 3.73, 27.92], [-5.81, 0.04, 27.93], [-3.25, 3.63, 27.84], [-7.98, 2.81, 26.37], [-5.28, 1.16, 26.58], [-5.95, 2.94, 26.27], [-3.41, 1.01, 26.35], [-12.78, 5.22, 43.02], [-10.21, 3.77, 43.02], [-11.01, 5.37, 43.18], [-8.44, 3.62, 43.18], [-12.9, 2.66, 41.76], [-10.32, 0.87, 41.76], [-10.96, 2.66, 41.73], [-8.38, 0.87, 41.73], [-12.89, 5.4, 40.16], [-10.31, 3.59, 40.16], [-10.94, 5.4, 40.17], [-8.37, 3.59, 40.17], [-12.89, 2.67, 38.64], [-10.31, 0.86, 38.64], [-10.95, 2.66, 38.64], [-8.37, 0.86, 38.64], [-12.89, 5.4, 37.11], [-10.31, 3.59, 37.11], [-10.95, 5.39, 37.11], [-8.37, 3.59, 37.11], [-12.89, 2.67, 35.58], [-10.31, 0.85, 35.58], [-10.95, 2.66, 35.58], [-8.37, 0.86, 35.58], [-12.89, 5.4, 34.05], [-10.31, 3.59, 34.05], [-10.95, 5.39, 34.05], [-8.37, 3.59, 34.05], [-12.89, 2.67, 32.51], [-10.31, 0.85, 32.51], [-10.95, 2.66, 32.51], [-8.37, 0.86, 32.51], [-12.88, 5.38, 30.99], [-10.3, 3.58, 31.01], [-10.95, 5.37, 30.98], [-8.36, 3.61, 30.99], [-12.85, 2.64, 29.48], [-10.31, 0.82, 29.47], [-10.94, 2.61, 29.52], [-8.37, 0.89, 29.46], [-12.79, 5.35, 27.9], [-10.29, 3.45, 27.96], [-10.9, 5.24, 27.93], [-8.36, 3.64, 27.97], [-12.68, 2.59, 26.52], [-10.15, 0.68, 26.47], [-10.93, 2.31, 26.65], [-8.23, 0.95, 26.4]], "relaxed_positions_A": [[-9.66, 2.33, 7.82], [-11.6, 1.22, 7.22], [-11.59, 0.0, 9.24], [-9.66, 4.1, 9.33], [-9.66, 2.72, 11.27], [-11.59, 1.34, 11.23], [-11.59, 0.0, 13.18], [-9.66, 4.1, 13.18], [-9.66, 2.73, 15.11], [-11.59, 1.37, 15.11], [-11.59, 0.0, 17.04], [-9.66, 4.1, 17.04], [-9.66, 2.73, 18.97], [-11.59, 1.37, 18.97], [-11.53, 5.49, 20.96], [-9.64, 4.07, 20.96], [-9.76, 2.79, 23.0], [-11.62, 1.24, 22.98], [-13.47, 0.51, 24.61], [-9.5, 4.1, 24.92], [-5.8, 2.33, 7.82], [-7.73, 1.22, 7.22], [-7.73, 0.0, 9.24], [-5.8, 4.1, 9.33], [-5.79, 2.72, 11.27], [-7.73, 1.34, 11.23], [-7.73, 0.0, 13.18], [-5.8, 4.1, 13.18], [-5.8, 2.73, 15.11], [-7.73, 1.37, 15.11], [-7.73, 0.0, 17.04], [-5.8, 4.1, 17.04], [-5.8, 2.73, 18.97], [-7.73, 1.37, 18.97], [-7.75, 0.05, 20.96], [-5.83, 4.12, 20.9], [-5.76, 2.85, 22.87], [-7.7, 1.5, 22.91], [-7.81, 0.12, 24.8], [-5.71, 4.23, 24.99], [-1.94, 2.33, 7.82], [-3.87, 1.22, 7.22], [-3.86, 0.0, 9.24], [-1.93, 4.1, 9.33], [-1.93, 2.72, 11.27], [-3.86, 1.34, 11.23], [-3.86, 0.0, 13.18], [-1.93, 4.1, 13.18], [-1.93, 2.73, 15.11], [-3.86, 1.37, 15.11], [-3.86, 0.0, 17.04], [-1.93, 4.1, 17.04], [-1.93, 2.73, 18.97], [-3.86, 1.37, 18.97], [-3.88, 5.4, 20.87], [-1.91, 4.06, 20.88], [-1.85, 2.47, 22.62], [-3.94, 1.32, 22.79], [-3.55, 0.12, 24.76], [-2.3, 3.78, 24.42], [-13.53, 2.33, 7.82], [-0.0, 1.22, 7.22], [-0.0, 0.0, 9.24], [-13.52, 4.1, 9.33], [-13.52, 2.72, 11.27], [-15.45, 1.34, 11.23], [0.0, 0.0, 13.18], [-13.52, 4.1, 13.18], [-13.52, 2.73, 15.11], [0.0, 1.37, 15.11], [0.0, 0.0, 17.04], [-13.52, 4.1, 17.04], [-13.52, 2.73, 18.97], [0.0, 1.37, 18.97], [0.04, -0.03, 20.9], [-13.47, 4.15, 20.79], [-13.46, 2.63, 22.52], [-15.3, 1.2, 22.87], [-0.2, 4.06, 25.3], [-13.47, 3.7, 24.55], [-2.48, 5.32, 43.11], [-15.36, 3.87, 43.11], [-0.71, 5.46, 43.27], [-13.59, 3.72, 43.27], [-2.6, 2.75, 41.84], [-0.02, 0.97, 41.84], [-0.66, 2.75, 41.81], [-13.53, 0.97, 41.81], [-2.58, 5.49, 40.24], [-0.01, 3.69, 40.24], [-0.64, 5.5, 40.26], [-13.52, 3.68, 40.26], [-2.58, 2.76, 38.73], [-0.01, 0.95, 38.73], [-0.64, 2.76, 38.73], [-13.52, 0.96, 38.73], [-2.58, 5.5, 37.2], [-0.01, 3.68, 37.2], [-0.64, 5.49, 37.2], [-13.52, 3.69, 37.2], [-2.58, 2.76, 35.67], [-0.01, 0.95, 35.67], [-0.64, 2.76, 35.67], [-13.52, 0.96, 35.66], [-2.58, 5.5, 34.13], [-0.01, 3.68, 34.13], [-0.64, 5.49, 34.13], [-13.52, 3.69, 34.13], [-2.58, 2.76, 32.6], [-0.01, 0.95, 32.6], [-0.64, 2.76, 32.6], [-13.52, 0.96, 32.6], [-2.58, 5.5, 31.05], [-0.0, 3.69, 31.08], [-0.65, 5.48, 31.09], [-13.52, 3.69, 31.07], [-2.58, 2.77, 29.51], [-0.0, 0.95, 29.56], [-0.66, 2.75, 29.58], [-13.51, 0.94, 29.5], [-2.6, 5.48, 27.96], [-15.42, 3.66, 28.07], [-0.69, 5.46, 28.09], [-13.5, 3.69, 28.01], [-2.48, 2.7, 26.48], [-15.43, 0.88, 26.53], [-0.61, 2.66, 26.63], [-13.5, 0.98, 26.44], [-7.63, 5.32, 43.11], [-5.06, 3.87, 43.11], [-5.86, 5.46, 43.27], [-3.29, 3.72, 43.27], [-7.75, 2.75, 41.84], [-5.17, 0.97, 41.84], [-5.81, 2.75, 41.81], [-3.23, 0.97, 41.81], [-7.74, 5.49, 40.24], [-5.16, 3.69, 40.24], [-5.79, 5.5, 40.26], [-3.22, 3.68, 40.26], [-7.73, 2.76, 38.73], [-5.16, 0.95, 38.73], [-5.8, 2.76, 38.73], [-3.22, 0.96, 38.73], [-7.73, 5.5, 37.2], [-5.16, 3.68, 37.2], [-5.79, 5.49, 37.2], [-3.22, 3.69, 37.2], [-7.73, 2.76, 35.67], [-5.16, 0.95, 35.67], [-5.79, 2.76, 35.67], [-3.22, 0.96, 35.66], [-7.73, 5.5, 34.13], [-5.16, 3.68, 34.13], [-5.79, 5.49, 34.13], [-3.22, 3.69, 34.13], [-7.73, 2.76, 32.6], [-5.16, 0.95, 32.6], [-5.79, 2.76, 32.6], [-3.22, 0.96, 32.6], [-7.75, 5.5, 31.06], [-5.16, 3.7, 31.06], [-5.8, 5.51, 31.05], [-3.23, 3.7, 31.05], [-7.75, 2.77, 29.53], [-5.16, 1.0, 29.55], [-5.79, 2.8, 29.48], [-3.23, 0.96, 29.5], [-7.76, 5.52, 28.01], [-5.18, 3.79, 27.97], [-5.83, 0.12, 27.99], [-3.26, 3.69, 27.93], [-8.0, 2.86, 26.41], [-5.26, 1.17, 26.58], [-5.96, 2.98, 26.32], [-3.39, 1.02, 26.42], [-12.78, 5.32, 43.11], [-10.21, 3.87, 43.11], [-11.01, 5.46, 43.27], [-8.44, 3.72, 43.27], [-12.9, 2.75, 41.84], [-10.32, 0.97, 41.84], [-10.96, 2.75, 41.81], [-8.38, 0.97, 41.81], [-12.89, 5.49, 40.24], [-10.31, 3.69, 40.24], [-10.94, 5.5, 40.26], [-8.37, 3.68, 40.26], [-12.89, 2.76, 38.73], [-10.31, 0.95, 38.73], [-10.95, 2.76, 38.73], [-8.37, 0.96, 38.73], [-12.88, 5.5, 37.2], [-10.31, 3.68, 37.2], [-10.94, 5.49, 37.2], [-8.37, 3.69, 37.2], [-12.88, 2.76, 35.67], [-10.31, 0.95, 35.67], [-10.94, 2.76, 35.67], [-8.37, 0.96, 35.66], [-12.88, 5.5, 34.13], [-10.31, 3.68, 34.13], [-10.94, 5.49, 34.13], [-8.37, 3.69, 34.13], [-12.88, 2.76, 32.6], [-10.31, 0.95, 32.6], [-10.94, 2.76, 32.6], [-8.37, 0.96, 32.6], [-12.88, 5.49, 31.05], [-10.31, 3.67, 31.08], [-10.94, 5.47, 31.08], [-8.36, 3.69, 31.07], [-12.86, 2.75, 29.54], [-10.33, 0.91, 29.52], [-10.94, 2.71, 29.6], [-8.38, 0.97, 29.53], [-12.85, 5.47, 27.94], [-10.33, 3.55, 28.01], [-10.92, 5.34, 28.01], [-8.37, 3.72, 28.03], [-12.74, 2.68, 26.55], [-10.21, 0.78, 26.52], [-10.95, 2.41, 26.72], [-8.27, 1.01, 26.44]], "largest_force_eV_per_A": 0.065}, "notes_on_the_results": {"warnings": ["The joined cell has rearranged, moving an atom of Al in AlP by 2.0 Å, and another search could end elsewhere."]}, "run_times": ["structure search with the learned potential PET-MAD and D3 (224 atoms): 338 s on 16 vCPUs (Intel Xeon).", "r²SCAN+rVV10 potentials and edges of a bulk crystal in our DFT code, 2 runs (2 to 4 atoms): 4 to 12 s each on 16 vCPUs (AMD EPYC).", "HSE06 band edges of a bulk crystal in our DFT code, 2 runs (2 to 4 atoms): 4 to 8 s each on 16 vCPUs (AMD EPYC, Intel Xeon).", "r²SCAN+rVV10 relaxation of a slab in our DFT code, 3 runs (80 to 224 atoms): 29 to 1,689 s each on 16 vCPUs (AMD EPYC).", "r²SCAN+rVV10 single point of a slab in our DFT code, 3 runs (80 to 224 atoms): 26 to 136 s each on 16 vCPUs (AMD EPYC)."]}